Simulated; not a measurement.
{"formula": "Mn6NiRh", "space_group": "P4/mmm", "property": "Bader charges", "method": {"name": "r²SCAN, with Bader's analysis of the density", "program": "our DFT code", "known_error": "In our tests on over 100 crystals, our DFT code's and VASP's mean charges of an element differed by 0.01 e in the median, and by about 0.3 e at most, in perchlorates, where our DFT code's match a calculation with all the electrons."}, "notes": ["Sites are numbered by element in the order of the structure's list, and are given only where an element's atoms differ by 0.05 e or more.", "A Bader charge is not an oxidation state: in a salt it's usually smaller, and in an alloy it also counts how the atoms share the space.", "Our own script averages the atoms' charges, and gives any maximum of the density on a bond between two like atoms of a non-metal or metalloid to those atoms.", "Electrons between the atoms, as in an electride, count as an atom's unless the density has a maximum there.", "The remaining notes are on the crystal's structure and ground state.", "A non-collinear magnetic order, of which none was calculated, may be lower.", "r²SCAN can give a metal moments that are too large, or that the real one lacks, and can choose the wrong order.", "r²SCAN's large moments on Mn made several metals' volumes over 5% too large in our tests."], "structure": {"cell": {"a": 3.813, "c": 7.385}, "sites": [["Mn", "1a", 0, 0, 0], ["Mn", "1b", 0, 0, 0.5], ["Mn", "4i", 0, 0.5, 0.2429], ["Ni", "1c", 0.5, 0.5, 0], ["Rh", "1d", 0.5, 0.5, 0.5]], "relaxed_in": "r²SCAN", "starting_structure": "a guess, made by putting other elements into another crystal's structure, and relaxing or resizing it with learned potentials"}, "values": {"mean_charges_e": {"Mn": 0.32, "Ni": -0.74, "Rh": -1.19}, "charges_of_unlike_sites_e": {"Mn1": 0.2, "Mn2": 0.41, "Mn3": 0.33}, "mean_basin_volumes_Å3": {"Mn": 12.4, "Ni": 14.5, "Rh": 18.8}}, "ground_state": {"method": "r²SCAN", "program": "our DFT code", "energy_above_hull_meV_per_atom": 18, "magnetic_order": "ferrimagnetic"}, "run_times": {"this_property": ["Our DFT code, r²SCAN single point with Bader charges (8 atoms, 810 k-points, spin-polarised): 1.7 min on 4 vCPUs (Intel Xeon)."]}}